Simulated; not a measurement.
{"material": "Pnnm In₄Te₃(010) on Fm-3m PbSe(100)", "family": "junctions of semiconductors and insulators", "design": {"substrate": "PbSe", "film": "In4Te3", "fit": 1}, "method": "One abrupt interface between two stoichiometric slabs in vacuum, at 0 K, with the film strained to the substrate. Indices are on the axes of each space group's standard setting. Each crystal was relaxed beforehand in r²SCAN+rVV10 in VASP. The learned potential PET-MAD ranked its faces and endings, and with D3 chose the arrangement, and but for magnetic metals and some other magnets set the film's thinning and inner displacements and each slab's far face, which DFT holds as they are. r²SCAN+rVV10 in our DFT code (PAW, 480 eV, dipole correction) relaxed up to 6 Å on each side of the interface, and the same atoms of each slab alone, for up to three pairs of endings. The values are those of the pair with the highest work of separation less the cost of its two cuts, which is the potential's less what the bare slabs gain in DFT. Band edges are those of the unstrained bulk crystals in HSE06, plus any spin–orbit shift, lined up by the atoms' potentials in each slab's middle, and followed to the interface along any field there. The spin–orbit shifts of PbSe are HSE06's own, on that build. They're how far the whole zone's edges move, against the mean potential, when the coupling is turned on. The spin–orbit shifts of In₄Te₃ are from r²SCAN in VASP. For In₄Te₃, VASP's first run ended with a residual of over 0.02 in its density, so the shifts are a second's, which left the kinetic energy's density unmixed.", "check_against_measurements": {"summary": "The valence offsets were compared with published measurements on 103 pairs, whatever face was measured, and the conduction offsets on 40, many of them derived from measured gaps. They were 0.91 and 0.93 eV off (root mean square). Half of the valence offsets were within 0.38 eV, but 19 missed by over 1 eV, and the worst by 3.9 eV. Sorted afterwards, those with a face that is said to be made neutral by a partly filled plane, or with a warning of a field, did no better than predicting no change, and those with a gap of over 6 eV were about 1.2 eV off. The work and the dipole are unchecked. About a fifth of the library was added after this comparison: most of its magnets, ordered alloys and semimetals, every crystal of over 24 atoms, and those with Pr, Nd or a noble gas.", "properties": {"valence offset": {"bar": "missed, with a mean error in a change of 0.92 eV, against a bar of 0.35 and 1.76 for predicting no change", "least_change_taken_as_resolved": "0.95 eV"}, "conduction offset": {"bar": "missed, with a mean error in a change of 0.70 eV, against a bar of 0.35 and 1.42 for predicting no change", "least_change_taken_as_resolved": "0.95 eV"}}}, "known_limit": "Our DFT code often warns that a k-mesh, which is shifted off Γ, lacks the crystal's symmetry. For 107 bulk crystals with that warning, the HSE06 gaps were within 0.1 eV of VASP's. Its effect on the slabs is untested.", "warnings": ["Only those faces of In₄Te₃ that have small cells were tried, so it may have one of lower energy.", "Nothing tests how far the two crystals would react in time, or whether this interface could be grown. Other faces, endings or oxygen contents can give very different values."], "caution": "Some of these results are doubtful; see the notes after them.", "substrate": {"formula": "PbSe", "space_group": "Fm-3m", "lattice_lengths_A": [6.145, 6.145, 6.145], "face": "(100)", "cells_in_the_ending": 1, "outer_planes_before_relaxing": "PbSe, PbSe at 3.1 Å", "on_the_relaxed_bare_face": "each element's outermost atom lies at a depth of 0.0 Å for Se and 0.0 Å for Pb", "hse06_gap_eV": 0.15, "r2scan_rvv10_gap_without_spin_orbit_coupling_eV": 0.57, "spin_orbit_coupling_included": true, "bare_ionisation_energy_eV": 4.46, "bare_electron_affinity_eV": 4.3}, "film": {"formula": "In4Te3", "space_group": "Pnnm", "lattice_lengths_A": [12.834, 15.778, 4.45], "face": "(010)", "cells_in_the_ending": 1, "outer_planes_before_relaxing": "InTe, In at 1.8 Å, Te at 2.7 Å", "on_the_relaxed_bare_face": "each element's outermost atom lies at a depth of 0.0 Å for Te and 0.3 Å for In", "note": "The lattice lengths are the unstrained crystal's, and the bare levels the strained film's.", "hse06_gap_eV": 0.45, "r2scan_rvv10_gap_without_spin_orbit_coupling_eV": 0.36, "spin_orbit_coupling_included": true, "bare_ionisation_energy_eV": 4.57, "bare_electron_affinity_eV": 4.12}, "fit": "1 cell of In₄Te₃(010) on 3 of PbSe(100), with [001] along [011], in 56.6 Å² and 90 atoms; the film is strained by +1.6% and −2.4% in the plane and +1.0% along its normal", "values": {"valence_offset_eV": 0.22, "conduction_offset_eV": 0.52, "work_of_separation_J_per_m2": 0.28, "shortest_distance_across_A": 3.22, "interface_dipole_eV": 0.33, "alignment": "a broken gap (type III), with the lower conduction edge in PbSe and the higher valence edge in In₄Te₃"}, "standard_errors": {}, "definitions": {"valence_offset_eV": "The film's valence edge less the substrate's.", "conduction_offset_eV": "The film's conduction edge less the substrate's.", "work_of_separation_J_per_m2": "The energy to part the interface into two relaxed slabs, with the film still strained.", "shortest_distance_across_A": "The shortest distance between an atom of the substrate and one of the film.", "interface_dipole_eV": "How far joining raises the film's levels against the substrate's, from where a common vacuum level puts them."}, "search": ["the learned potential PET-MAD, with D3's dispersion, relaxed 32 placings, and has a work of separation of 0.29 J/m² for this one", "PbSe ends, before relaxing and in one cell of its face, in PbSe, PbSe at 3.1 Å", "In₄Te₃ ends, before relaxing and in one cell of its face, in InTe, In at 1.8 Å, Te at 2.7 Å"], "other_endings": [], "bonding": "shortest distance across 3.22 Å (Te–Pb, the film's atom first); contacts within 1.17 times their covalent radii and 0.7 Å of both atoms' shortest: Te–Pb 1.8 per nm² at 3.22 Å", "structure": {"cell_A": [[4.345, 0.0, 0.0], [0.0, 13.036, 0.0], [0.0, 0.0, 64.0]], "symbols": "Pb Se Pb Se Pb Se Pb Se Pb Se Pb Se Pb Se Pb Se Pb Se Pb Se Pb Se Pb Se Pb Se Pb Se Pb Se Pb Se Pb Se Pb Se Pb Se Pb Se Pb Se Pb Se Pb Se Pb Se Te In In Te In In Te Te In In Te Te In In In In Te Te In In Te Te In In Te Te In In In In Te Te In In Te Te In In Te In In Te", "substrate_atoms": 48, "positions_from_the_learned_potential_A": [[2.17, 2.17, 6.73], [4.34, 13.03, 6.71], [4.34, 13.04, 9.61], [2.17, 2.17, 9.62], [2.17, 2.17, 12.82], [0.0, 0.0, 12.82], [0.0, 0.0, 15.89], [2.17, 2.17, 15.89], [2.17, 2.17, 18.96], [0.0, 0.0, 18.96], [0.0, 0.0, 22.03], [2.17, 2.17, 22.03], [2.15, 2.2, 25.25], [4.33, 0.02, 25.22], [0.0, 12.95, 28.14], [2.15, 2.21, 28.26], [2.17, 6.52, 6.73], [4.34, 4.34, 6.71], [4.34, 4.34, 9.61], [2.17, 6.51, 9.62], [2.17, 6.52, 12.82], [0.0, 4.35, 12.82], [0.0, 4.35, 15.89], [2.17, 6.52, 15.89], [2.17, 6.52, 18.96], [0.0, 4.35, 18.96], [0.0, 4.35, 22.03], [2.17, 6.52, 22.03], [2.15, 6.52, 25.2], [4.34, 4.34, 25.08], [4.33, 4.37, 28.06], [2.15, 6.54, 28.11], [2.17, 10.86, 6.73], [4.34, 8.68, 6.71], [4.34, 8.69, 9.61], [2.17, 10.86, 9.62], [2.17, 10.86, 12.82], [0.0, 8.69, 12.82], [0.0, 8.69, 15.89], [2.17, 10.86, 15.89], [2.17, 10.86, 18.96], [0.0, 8.69, 18.96], [0.0, 8.69, 22.03], [2.17, 10.86, 22.03], [2.15, 10.87, 25.25], [4.33, 8.7, 25.25], [0.0, 8.64, 28.14], [2.15, 10.89, 28.16], [2.12, 11.1, 57.29], [2.12, 7.99, 56.88], [4.29, 11.18, 55.49], [4.29, 8.39, 54.5], [4.29, 12.6, 53.09], [2.12, 8.38, 52.5], [4.3, 4.61, 52.76], [2.12, 11.16, 51.72], [4.29, 2.0, 51.63], [2.12, 5.84, 51.27], [2.12, 1.79, 49.72], [4.29, 8.35, 49.39], [4.29, 11.52, 49.3], [2.12, 4.56, 48.79], [2.12, 8.26, 47.56], [4.29, 1.31, 47.05], [4.29, 4.48, 46.96], [2.12, 11.04, 46.63], [2.11, 6.74, 45.22], [4.29, 10.9, 44.73], [2.12, 1.68, 44.59], [4.29, 8.19, 43.78], [2.11, 4.39, 43.65], [4.29, 0.21, 43.15], [4.29, 4.52, 41.74], [2.12, 11.0, 41.41], [2.12, 7.83, 41.32], [4.29, 1.75, 40.82], [4.29, 11.08, 39.58], [2.12, 5.0, 39.06], [2.11, 1.84, 38.98], [4.29, 8.31, 38.66], [4.29, 12.38, 37.1], [2.11, 8.53, 36.78], [4.29, 4.55, 36.65], [2.12, 11.11, 35.63], [4.29, 1.81, 35.7], [2.12, 6.07, 35.39], [2.12, 1.77, 33.69], [2.12, 4.6, 33.05], [4.29, 1.76, 31.09], [4.3, 4.87, 31.26]], "relaxed_positions_A": [[2.17, 2.17, 6.73], [4.34, 13.03, 6.71], [4.34, 13.04, 9.61], [2.17, 2.17, 9.62], [2.17, 2.17, 12.82], [0.0, 0.0, 12.82], [0.0, 0.0, 15.89], [2.17, 2.17, 15.89], [2.17, 2.17, 18.96], [0.0, 0.0, 18.96], [0.0, 0.0, 22.03], [2.17, 2.17, 22.03], [2.17, 2.19, 25.24], [4.34, 0.04, 25.2], [0.0, 12.92, 28.13], [2.16, 2.22, 28.3], [2.17, 6.52, 6.73], [4.34, 4.34, 6.71], [4.34, 4.34, 9.61], [2.17, 6.51, 9.62], [2.17, 6.52, 12.82], [0.0, 4.35, 12.82], [0.0, 4.35, 15.89], [2.17, 6.52, 15.89], [2.17, 6.52, 18.96], [0.0, 4.35, 18.96], [0.0, 4.35, 22.03], [2.17, 6.52, 22.03], [2.17, 6.51, 25.16], [4.34, 4.36, 25.07], [4.34, 4.39, 28.06], [2.16, 6.55, 28.09], [2.17, 10.86, 6.73], [4.34, 8.68, 6.71], [4.34, 8.69, 9.61], [2.17, 10.86, 9.62], [2.17, 10.86, 12.82], [0.0, 8.69, 12.82], [0.0, 8.69, 15.89], [2.17, 10.86, 15.89], [2.17, 10.86, 18.96], [0.0, 8.69, 18.96], [0.0, 8.69, 22.03], [2.17, 10.86, 22.03], [2.17, 10.87, 25.21], [4.34, 8.72, 25.21], [0.0, 8.63, 28.1], [2.17, 10.87, 28.15], [2.13, 11.13, 57.3], [2.13, 8.02, 56.89], [4.3, 11.21, 55.5], [4.3, 8.42, 54.51], [4.3, 12.63, 53.1], [2.13, 8.41, 52.51], [4.31, 4.64, 52.77], [2.13, 11.19, 51.73], [4.3, 2.03, 51.64], [2.13, 5.87, 51.28], [2.13, 1.82, 49.73], [4.3, 8.38, 49.4], [4.3, 11.55, 49.31], [2.13, 4.59, 48.8], [2.13, 8.29, 47.57], [4.3, 1.34, 47.06], [4.3, 4.51, 46.98], [2.13, 11.07, 46.64], [2.12, 6.77, 45.23], [4.3, 10.93, 44.74], [2.13, 1.71, 44.6], [4.3, 8.22, 43.79], [2.12, 4.42, 43.66], [4.3, 0.24, 43.16], [4.29, 4.55, 41.75], [2.12, 11.03, 41.42], [2.12, 7.86, 41.33], [4.3, 1.78, 40.83], [4.3, 11.11, 39.59], [2.13, 5.03, 39.07], [2.12, 1.87, 39.0], [4.29, 8.34, 38.67], [4.3, 12.34, 37.06], [2.12, 8.51, 36.79], [4.3, 4.49, 36.64], [2.12, 11.05, 35.58], [4.29, 1.77, 35.63], [2.12, 6.04, 35.4], [2.13, 1.76, 33.65], [2.12, 4.58, 33.05], [4.26, 1.82, 30.9], [4.3, 4.87, 31.25]], "largest_force_eV_per_A": 0.076}, "notes_on_the_results": {"warnings": ["Spin–orbit coupling may close or invert PbSe's gap, so its edges may be out by a few tenths of an eV.", "The gap is broken only by edges that were corrected afterwards, with no charge allowed to follow.", "The comparison with measurements had no search of the whole zone, and took every spin–orbit shift from r²SCAN, so it doesn't test how the edges of PbSe are found here."]}, "run_times": ["structure search with the learned potential PET-MAD and D3 (90 atoms): 153 s on 16 vCPUs (Intel Xeon).", "r²SCAN+rVV10 potentials and edges of a bulk crystal in our DFT code, 2 runs (2 to 28 atoms): 4 to 22 s each on 16 vCPUs (AMD EPYC, Intel Xeon).", "HSE06 band edges of a bulk crystal in our DFT code (2 atoms): 6 s on 16 vCPUs (AMD EPYC).", "HSE06 band edges of a bulk crystal in our DFT code (28 atoms): 15 s on 60 vCPUs (AMD EPYC).", "r²SCAN+rVV10 relaxation of a slab in our DFT code, 3 runs (42 to 90 atoms): 50 to 358 s each on 16 vCPUs (Intel Xeon).", "r²SCAN+rVV10 single point of a slab in our DFT code, 3 runs (42 to 90 atoms): 23 to 171 s each on 16 vCPUs (AMD EPYC, Intel Xeon).", "HSE06 band edges of PbSe, at listed points and over the zone, in our DFT code (2 atoms): 9 s on 16 vCPUs (Intel Xeon).", "HSE06 band edges of PbSe over the zone, without and with spin–orbit coupling, each started from r²SCAN, in our DFT code (2 atoms): 41 s on 16 vCPUs (Intel Xeon).", "HSE06 band edges of In₄Te₃, at listed points and over the zone, in our DFT code (28 atoms): 37 s on 16 vCPUs (Intel Xeon)."]}